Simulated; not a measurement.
{"material": "amorphous Si₄₇Y₄₅La₈ oxide", "family": "silicate, aluminate and oxynitride glasses", "design": {"Al": 0, "Mg": 0, "Sr": 0, "La": 8, "Y": 45, "Sc": 0, "Ta": 0, "Ti": 0, "nitrogen": 0}, "nominal_atomic_percent": {"Si": 17.18, "Y": 16.45, "La": 2.92, "O": 63.44}, "method": "One small cell of this glass, which a learned potential quenched from the melt. r²SCAN in the DFT code relaxed the atoms without spin, in a cell whose volume the potential had set, and HSE06 was run on the result. A gap lies between a cell's highest filled and lowest empty levels at Γ, so tail and defect states count. The formation energy is from the elements' crystals and O₂ and N₂ molecules, with no correction. The quench is many orders of magnitude faster than any real melt's, and the glass has no hydrogen or pores, so a deposited film may be denser or lighter. This composition may crystallise or unmix when it is really melted.", "check_against_measurements": "None of these values has been checked against measurements.", "atoms_in_the_cell": {"La": 3, "O": 52, "Si": 14, "Y": 13}, "shows_crystalline_order": false, "formation_energy_ev_per_atom": -3.388, "r2scan_gap_ev": 4.45, "hse06_gap_ev": 5.512, "relaxation": {"converged": true, "steps": 8, "energy_change_ev": -0.119, "largest_force_left_ev_per_angstrom": 0.043}, "structure_from_the_learned_potential": {"cubic_cell_side_angstrom": 10.413, "positions_angstrom": {"La": [[5.086, 5.037, 1.847], [1.084, 1.794, 3.752], [6.929, 5.262, 8.023]], "O": [[3.485, 10.384, 10.364], [5.702, 6.37, 10.408], [6.834, 3.225, 1.842], [0.886, 3.862, 5.066], [7.769, 8.095, 0.55], [1.647, 6.257, 4.3], [2.439, 3.456, 8.431], [2.072, 5.929, 6.815], [2.361, 1.572, 1.644], [4.355, 1.619, 7.568], [5.979, 2.344, 5.248], [5.652, 8.677, 9.533], [3.106, 8.011, 9.013], [0.181, 2.071, 7.322], [9.885, 5.919, 1.019], [10.144, 10.053, 7.949], [7.34, 5.807, 2.452], [3.52, 9.727, 2.605], [4.355, 7.059, 3.415], [3.896, 3.768, 6.243], [4.907, 4.083, 8.621], [6.214, 5.619, 5.881], [4.851, 6.733, 7.7], [7.358, 10.404, 8.183], [9.125, 5.609, 6.332], [0.943, 5.369, 9.268], [9.716, 5.515, 3.528], [8.82, 6.262, 9.029], [3.478, 1.731, 4.594], [5.621, 8.527, 1.789], [7.56, 0.579, 1.775], [5.265, 9.305, 4.495], [7.83, 3.016, 7.077], [9.709, 9.513, 2.429], [8.053, 7.923, 7.114], [4.511, 4.194, 3.932], [2.16, 0.156, 7.724], [9.768, 3.217, 10.143], [1.087, 0.269, 5.491], [8.319, 7.596, 4.654], [4.894, 9.383, 7.304], [9.83, 1.787, 2.111], [5.05, 1.293, 1.504], [1.071, 4.027, 2.517], [0.239, 7.88, 9.85], [6.825, 1.906, 10.042], [9.552, 0.15, 10.406], [3.173, 4.746, 0.568], [2.837, 8.112, 5.666], [8.355, 3.164, 4.414], [8.065, 0.78, 5.542], [0.188, 7.762, 6.093]], "Si": [[4.682, 8.621, 3.129], [3.905, 3.135, 7.779], [4.57, 8.172, 8.336], [10.177, 6.304, 9.896], [9.067, 7.214, 6.06], [1.612, 7.093, 5.754], [0.714, 0.555, 7.044], [6.593, 1.766, 1.239], [6.194, 7.832, 0.453], [4.502, 2.929, 4.934], [3.597, 0.529, 1.471], [0.772, 4.932, 3.849], [7.616, 2.314, 5.583], [9.197, 0.368, 1.588]], "Y": [[5.423, 0.527, 9.052], [7.711, 5.207, 4.485], [1.575, 9.544, 9.531], [8.977, 3.96, 1.739], [4.203, 6.052, 5.421], [6.946, 9.492, 6.009], [8.672, 8.792, 9.057], [3.194, 5.689, 9.046], [8.78, 1.695, 8.762], [3.403, 10.249, 5.84], [8.929, 7.445, 2.398], [1.533, 3.371, 0.372], [0.498, 4.255, 7.236]]}}, "structure_relaxed_by_dft": {"cubic_cell_side_angstrom": 10.413, "positions_angstrom": {"La": [[5.087, 4.942, 1.823], [1.034, 1.783, 3.748], [6.923, 5.232, 8.005]], "O": [[3.487, 10.381, 10.397], [5.594, 6.386, 0.063], [6.854, 3.192, 1.842], [0.904, 3.859, 5.042], [7.747, 8.064, 0.55], [1.695, 6.238, 4.264], [2.428, 3.441, 8.428], [2.058, 5.936, 6.791], [2.352, 1.573, 1.658], [4.376, 1.633, 7.562], [5.993, 2.35, 5.261], [5.665, 8.658, 9.513], [3.102, 8.016, 9.01], [0.175, 2.066, 7.318], [9.917, 5.914, 1.012], [10.155, 10.064, 7.962], [7.352, 5.775, 2.401], [3.499, 9.737, 2.642], [4.399, 7.06, 3.403], [3.913, 3.789, 6.269], [4.889, 4.078, 8.672], [6.232, 5.626, 5.895], [4.842, 6.719, 7.712], [7.331, 10.387, 8.163], [9.143, 5.626, 6.316], [0.922, 5.351, 9.254], [9.729, 5.526, 3.537], [8.796, 6.268, 9.04], [3.48, 1.747, 4.615], [5.604, 8.6, 1.778], [7.554, 0.542, 1.803], [5.277, 9.33, 4.49], [7.809, 3.031, 7.104], [9.741, 9.513, 2.413], [8.129, 7.972, 7.079], [4.551, 4.206, 3.959], [2.172, 0.188, 7.768], [9.7, 3.25, 10.126], [1.122, 0.272, 5.513], [8.304, 7.586, 4.619], [4.869, 9.379, 7.304], [9.8, 1.798, 2.102], [5.033, 1.31, 1.529], [1.047, 4.013, 2.5], [0.227, 7.87, 9.845], [6.82, 1.84, 10.061], [9.53, 0.17, 10.407], [3.143, 4.737, 0.563], [2.863, 8.102, 5.638], [8.391, 3.18, 4.456], [8.108, 0.802, 5.573], [0.206, 7.779, 5.995]], "Si": [[4.688, 8.634, 3.136], [3.906, 3.142, 7.792], [4.567, 8.165, 8.336], [10.17, 6.296, 9.884], [9.087, 7.224, 6.007], [1.631, 7.086, 5.709], [0.737, 0.557, 7.061], [6.595, 1.725, 1.259], [6.16, 7.835, 0.471], [4.512, 2.936, 4.959], [3.587, 0.533, 1.501], [0.781, 4.933, 3.827], [7.63, 2.331, 5.6], [9.19, 0.364, 1.597]], "Y": [[5.408, 0.519, 9.065], [7.697, 5.209, 4.455], [1.573, 9.538, 9.558], [8.96, 3.976, 1.737], [4.219, 6.048, 5.405], [6.973, 9.524, 6.008], [8.66, 8.771, 9.061], [3.188, 5.692, 9.068], [8.779, 1.671, 8.764], [3.405, 10.264, 5.844], [8.943, 7.435, 2.378], [1.501, 3.396, 0.362], [0.496, 4.25, 7.2]]}}, "run_times": ["a learned potential's quench at 7 K/ps in LAMMPS, 4 melts to a run, 4 runs (402 atoms): 3,582 to 4,452 s each on 4 vCPUs (AMD EPYC).", "a learned potential's quench of 6 small cells in LAMMPS (82 atoms): 290 s on 4 vCPUs (AMD EPYC).", "r²SCAN relaxation, 6 runs (82 atoms): 23 to 101 s each on 16 vCPUs (AMD EPYC).", "r²SCAN single point, 6 runs (82 atoms): 8 to 12 s each on 16 vCPUs (AMD EPYC, Intel Xeon).", "HSE06 single point, 6 runs (82 atoms): 21 to 54 s each on 16 vCPUs (AMD EPYC, Intel Xeon)."]}